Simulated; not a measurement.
{"series": "Adsorption of GaMe3 on the Cl-ended (100) faces of Si and Ge", "what_changes": "the share of Ge", "about": "These values are gathered from the members' own records, and the series may have further members that aren't given here. A pair of members is compared in the methods that have both. The methods disagree on it if two put it in opposite orders, each by more than any stated margin, and it's otherwise too close to tell if one is within that margin. Signs are counted likewise. A percentage is null where the mean size is within the margin. Agreement between methods doesn't show that they're right.", "quantities": [{"quantity": "adsorption energy, in eV", "methods_and_checks": ["Plane-wave PAW DFT, with one adsorbate in a periodic slab's cell. A learned potential proposed the poses, r²SCAN+rVV10 relaxed the best, and the other functionals took its lowest structure, which they relaxed again on metals and left as it was elsewhere, so another form may be lower in them. Each value is for the lowest structure found in which the adsorbate stays whole, counted from the clean slab and the free adsorbate, and is negative for binding. A member that reacted in every start, or in effect in its lowest structure, is missing. Reactions weren't searched for and no barrier was calculated, so a member with no remark on a lower product may be only metastable too. Members can also differ in their cell, as each one's coverage shows, and unlike surfaces in their slab's thickness and in how fully they're ended."], "members": [{"member": "Si(100)-(2×1), with one Cl on each dimer atom", "note": "0.8 per nm²; no bond to the surface; the search also met a lower product of a reaction, at -1.19 eV in r²SCAN+rVV10; its class is unchecked against measurements", "r²SCAN+rVV10": -0.37, "rev-vdW-DF2": -0.32, "RPBE-D3": -0.31, "HSE06-D3": -0.41, "ωB97M-V": -0.4}, {"member": "Si₀.₅Ge₀.₅(100)-(2×1), with one Cl on each dimer atom", "note": "0.8 per nm²; no bond to the surface; the search also met a lower product of a reaction, at -1.34 eV in r²SCAN+rVV10; its class is unchecked against measurements", "r²SCAN+rVV10": -0.39, "rev-vdW-DF2": -0.34, "RPBE-D3": -0.31, "HSE06-D3": -0.43, "ωB97M-V": -0.41}, {"member": "Ge(100)-(2×1), with one Cl on each dimer atom", "note": "0.8 per nm²; no bond to the surface; the search also met a lower product of a reaction, at -1.51 eV in r²SCAN+rVV10; its class is unchecked against measurements", "r²SCAN+rVV10": -0.37, "rev-vdW-DF2": -0.31, "RPBE-D3": -0.3, "HSE06-D3": -0.41, "ωB97M-V": -0.39}], "agreement": {"margin": 0.05, "all methods": {"on_each_member's_sign": {"agree": 3, "disagree": 0}, "on_each_pair's_order": {"agree": 0, "disagree": 0, "too_close_to_tell": 3}}, "rev-vdW-DF2 against r²SCAN+rVV10": {"on_each_member's_sign": {"agree": 3, "disagree": 0}, "on_each_pair's_order": {"agree": 0, "disagree": 0, "too_close_to_tell": 3}, "mean_difference": 0.0533, "mean_absolute_difference_as_percent_of_the_mean_size": 14.2, "mean_absolute_difference_in_changes_between_members_as_percent_of_their_mean_size": null}, "RPBE-D3 against r²SCAN+rVV10": {"on_each_member's_sign": {"agree": 3, "disagree": 0}, "on_each_pair's_order": {"agree": 0, "disagree": 0, "too_close_to_tell": 3}, "mean_difference": 0.07, "mean_absolute_difference_as_percent_of_the_mean_size": 18.6, "mean_absolute_difference_in_changes_between_members_as_percent_of_their_mean_size": null}, "HSE06-D3 against r²SCAN+rVV10": {"on_each_member's_sign": {"agree": 3, "disagree": 0}, "on_each_pair's_order": {"agree": 0, "disagree": 0, "too_close_to_tell": 3}, "mean_difference": -0.04, "mean_absolute_difference_as_percent_of_the_mean_size": 10.6, "mean_absolute_difference_in_changes_between_members_as_percent_of_their_mean_size": null}, "ωB97M-V against r²SCAN+rVV10": {"on_each_member's_sign": {"agree": 3, "disagree": 0}, "on_each_pair's_order": {"agree": 0, "disagree": 0, "too_close_to_tell": 3}, "mean_difference": -0.0233, "mean_absolute_difference_as_percent_of_the_mean_size": 6.2, "mean_absolute_difference_in_changes_between_members_as_percent_of_their_mean_size": null}}}]}